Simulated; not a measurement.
{"series": "Paramagnetic pairs with Al on a site of Si in zircon, ZrSiO₄, at the charge -1", "what_changes": "its partner (a small v is a vacancy)", "about": "These values are gathered from the members' own records, and the series may have further members that aren't given here. A pair of members is compared in the methods that have both. The methods disagree on it if two put it in opposite orders, each by more than any stated margin, and it's otherwise too close to tell if one is within that margin. Signs are counted likewise. A percentage is null where the mean size is within the margin. Agreement between methods doesn't show that they're right.", "quantities": [{"quantity": "the principal hyperfine coupling of ¹⁷O, for the shell and along the axis where it's largest in HSE06, in MHz", "methods_and_checks": ["These are calculated by DFT in VASP, in HSE06, a dielectric-dependent PBE0, r²SCAN and PBEsol, all at HSE06's static structure, with no spin–orbit coupling. Even in the hybrids, a small isotropic part can be off by tens of per cent or more for that reason, as each record's tests on radicals show. Each cell has one k-point. For the same spin density a coupling goes as 1/S. Against measured couplings, HSE06's median error in size was 7% for nuclei other than transition-metal guests' own, which passed our check, and 39% for those, which missed it: d³ and d⁵ ions were too small, and the d⁷ and d⁸ ions of Co, Ni and Cu too large."], "members": [{"member": "Al_Si, S = 1/2", "note": "a small coupling of Zr is rough; never the lowest charge", "HSE06": -292.0, "DD-PBE0": -295.0, "r²SCAN": -272.0, "PBEsol": -154.0}, {"member": "F_O, S = 1/2", "note": "a small coupling of Zr is rough; the PAW file's error in its metal's a is large", "HSE06": 9.18, "DD-PBE0": 8.96, "r²SCAN": 4.16, "PBEsol": 7.3}, {"member": "H_i, S = 1/2", "note": "a small coupling of Zr is rough; the PAW file's error in its metal's a is large; never the lowest charge", "HSE06": 7.94, "DD-PBE0": 7.72, "r²SCAN": 3.62, "PBEsol": 6.0}, {"member": "La_Zr, S = 1/2", "note": "a small coupling of Zr is rough; perhaps not the lowest state", "HSE06": -266.0, "DD-PBE0": -269.0, "r²SCAN": -280.0, "PBEsol": -188.0}, {"member": "P_Si, S = 1/2", "note": "a small coupling of Zr is rough; the PAW file's error in its metal's a is large; never the lowest charge", "HSE06": 8.54, "DD-PBE0": 8.34, "r²SCAN": 3.73, "PBEsol": 6.21}, {"member": "Y_Zr, S = 1/2", "note": "a small coupling of Zr is rough", "HSE06": -299.0, "DD-PBE0": -301.0, "r²SCAN": -309.0, "PBEsol": -179.0}], "agreement": {"margin": 1.0, "all methods": {"on_each_member's_sign": {"agree": 6, "disagree": 0}, "on_each_pair's_order": {"agree": 10, "disagree": 2, "too_close_to_tell": 3}}, "DD-PBE0 against HSE06": {"on_each_member's_sign": {"agree": 6, "disagree": 0}, "on_each_pair's_order": {"agree": 13, "disagree": 0, "too_close_to_tell": 2}, "mean_difference": -1.44, "mean_absolute_difference_as_percent_of_the_mean_size": 1.0, "mean_absolute_difference_in_changes_between_members_as_percent_of_their_mean_size": 0.9}, "r²SCAN against HSE06": {"on_each_member's_sign": {"agree": 6, "disagree": 0}, "on_each_pair's_order": {"agree": 11, "disagree": 1, "too_close_to_tell": 3}, "mean_difference": -3.02, "mean_absolute_difference_as_percent_of_the_mean_size": 6.6, "mean_absolute_difference_in_changes_between_members_as_percent_of_their_mean_size": 6.9}, "PBEsol against HSE06": {"on_each_member's_sign": {"agree": 6, "disagree": 0}, "on_each_pair's_order": {"agree": 11, "disagree": 2, "too_close_to_tell": 2}, "mean_difference": 55.0, "mean_absolute_difference_as_percent_of_the_mean_size": 38.8, "mean_absolute_difference_in_changes_between_members_as_percent_of_their_mean_size": 42.2}}}, {"quantity": "the principal hyperfine coupling of ²⁹Si, for the shell and along the axis where it's largest in HSE06, in MHz", "methods_and_checks": ["These are calculated by DFT in VASP, in HSE06, a dielectric-dependent PBE0, r²SCAN and PBEsol, all at HSE06's static structure, with no spin–orbit coupling. Even in the hybrids, a small isotropic part can be off by tens of per cent or more for that reason, as each record's tests on radicals show. Each cell has one k-point. For the same spin density a coupling goes as 1/S. Against measured couplings, HSE06's median error in size was 7% for nuclei other than transition-metal guests' own, which passed our check, and 39% for those, which missed it: d³ and d⁵ ions were too small, and the d⁷ and d⁸ ions of Co, Ni and Cu too large."], "members": [{"member": "Al_Si, S = 1/2", "note": "a small coupling of Zr is rough; never the lowest charge", "HSE06": 1.39, "DD-PBE0": 1.36, "r²SCAN": 1.86, "PBEsol": 2.02}, {"member": "F_O, S = 1/2", "note": "a small coupling of Zr is rough; the PAW file's error in its metal's a is large", "HSE06": -1.34, "DD-PBE0": -1.27, "r²SCAN": -2.25, "PBEsol": -1.94}, {"member": "H_i, S = 1/2", "note": "a small coupling of Zr is rough; the PAW file's error in its metal's a is large; never the lowest charge", "HSE06": -2.04, "DD-PBE0": -2.01, "r²SCAN": -1.99, "PBEsol": -1.7}, {"member": "La_Zr, S = 1/2", "note": "a small coupling of Zr is rough; perhaps not the lowest state", "HSE06": 7.32, "DD-PBE0": 7.21, "r²SCAN": 8.32, "PBEsol": 7.73}, {"member": "P_Si, S = 1/2", "note": "a small coupling of Zr is rough; the PAW file's error in its metal's a is large; never the lowest charge", "HSE06": -1.35, "DD-PBE0": -1.27, "r²SCAN": -2.07, "PBEsol": -1.79}, {"member": "Y_Zr, S = 1/2", "note": "a small coupling of Zr is rough", "HSE06": 1.65, "DD-PBE0": 1.62, "r²SCAN": 2.1, "PBEsol": 2.22}], "agreement": {"margin": 1.0, "all methods": {"on_each_member's_sign": {"agree": 6, "disagree": 0}, "on_each_pair's_order": {"agree": 11, "disagree": 0, "too_close_to_tell": 4}}, "DD-PBE0 against HSE06": {"on_each_member's_sign": {"agree": 6, "disagree": 0}, "on_each_pair's_order": {"agree": 11, "disagree": 0, "too_close_to_tell": 4}, "mean_difference": 0.00167, "mean_absolute_difference_as_percent_of_the_mean_size": 2.3, "mean_absolute_difference_in_changes_between_members_as_percent_of_their_mean_size": 2.2}, "r²SCAN against HSE06": {"on_each_member's_sign": {"agree": 6, "disagree": 0}, "on_each_pair's_order": {"agree": 11, "disagree": 0, "too_close_to_tell": 4}, "mean_difference": 0.0567, "mean_absolute_difference_as_percent_of_the_mean_size": 23.9, "mean_absolute_difference_in_changes_between_members_as_percent_of_their_mean_size": 23.1}, "PBEsol against HSE06": {"on_each_member's_sign": {"agree": 6, "disagree": 0}, "on_each_pair's_order": {"agree": 11, "disagree": 0, "too_close_to_tell": 4}, "mean_difference": 0.152, "mean_absolute_difference_as_percent_of_the_mean_size": 19.8, "mean_absolute_difference_in_changes_between_members_as_percent_of_their_mean_size": 15.8}}}, {"quantity": "the principal hyperfine coupling of ⁹¹Zr, for the shell and along the axis where it's largest in HSE06, in MHz", "methods_and_checks": ["These are calculated by DFT in VASP, in HSE06, a dielectric-dependent PBE0, r²SCAN and PBEsol, all at HSE06's static structure, with no spin–orbit coupling. Even in the hybrids, a small isotropic part can be off by tens of per cent or more for that reason, as each record's tests on radicals show. Each cell has one k-point. For the same spin density a coupling goes as 1/S. Against measured couplings, HSE06's median error in size was 7% for nuclei other than transition-metal guests' own, which passed our check, and 39% for those, which missed it: d³ and d⁵ ions were too small, and the d⁷ and d⁸ ions of Co, Ni and Cu too large."], "members": [{"member": "Al_Si, S = 1/2", "note": "a small coupling of Zr is rough; never the lowest charge", "HSE06": 10.5, "DD-PBE0": 9.99, "r²SCAN": 8.52, "PBEsol": 6.52}, {"member": "F_O, S = 1/2", "note": "a small coupling of Zr is rough; the PAW file's error in its metal's a is large", "HSE06": 223.0, "DD-PBE0": 242.0, "r²SCAN": 215.0, "PBEsol": 135.0}, {"member": "H_i, S = 1/2", "note": "a small coupling of Zr is rough; the PAW file's error in its metal's a is large; never the lowest charge", "HSE06": 211.0, "DD-PBE0": 230.0, "r²SCAN": 201.0, "PBEsol": 126.0}, {"member": "La_Zr, S = 1/2", "note": "a small coupling of Zr is rough; perhaps not the lowest state", "HSE06": 11.9, "DD-PBE0": 11.8, "r²SCAN": 10.7, "PBEsol": 9.11}, {"member": "P_Si, S = 1/2", "note": "a small coupling of Zr is rough; the PAW file's error in its metal's a is large; never the lowest charge", "HSE06": 217.0, "DD-PBE0": 237.0, "r²SCAN": 201.0, "PBEsol": 126.0}, {"member": "Y_Zr, S = 1/2", "note": "a small coupling of Zr is rough", "HSE06": 8.66, "DD-PBE0": 9.14, "r²SCAN": 7.94, "PBEsol": 6.19}], "agreement": {"margin": 1.0, "all methods": {"on_each_member's_sign": {"agree": 6, "disagree": 0}, "on_each_pair's_order": {"agree": 13, "disagree": 0, "too_close_to_tell": 2}}, "DD-PBE0 against HSE06": {"on_each_member's_sign": {"agree": 6, "disagree": 0}, "on_each_pair's_order": {"agree": 14, "disagree": 0, "too_close_to_tell": 1}, "mean_difference": 9.65, "mean_absolute_difference_as_percent_of_the_mean_size": 8.7, "mean_absolute_difference_in_changes_between_members_as_percent_of_their_mean_size": 9.4}, "r²SCAN against HSE06": {"on_each_member's_sign": {"agree": 6, "disagree": 0}, "on_each_pair's_order": {"agree": 13, "disagree": 0, "too_close_to_tell": 2}, "mean_difference": -6.32, "mean_absolute_difference_as_percent_of_the_mean_size": 5.6, "mean_absolute_difference_in_changes_between_members_as_percent_of_their_mean_size": 5.8}, "PBEsol against HSE06": {"on_each_member's_sign": {"agree": 6, "disagree": 0}, "on_each_pair's_order": {"agree": 13, "disagree": 0, "too_close_to_tell": 2}, "mean_difference": -45.5, "mean_absolute_difference_as_percent_of_the_mean_size": 40.1, "mean_absolute_difference_in_changes_between_members_as_percent_of_their_mean_size": 41.2}}}]}